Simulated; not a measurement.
{"property": "ideal tensile strength", "host": "AuAl2", "host_structure": "fluorite-type", "load": "tension along [1 1 1]", "series": ["Ideal strengths of fluorite-type AuAl2", "The ideal strength of fluorite-type crystals in tension along [1 1 1]"], "definition": "The crystal is stretched along [1 1 1], which is z, with its atoms and the other five stresses relaxed. The x axis is along [1 -1 0]. The ideal strength is the first peak of the true stress against the engineering strain, along a path that keeps the cell's periodicity and the symmetry that the load leaves. It is an upper bound for a crystal with no defects, and real ones usually fail far below it.", "method": "r²SCAN, PBEsol and RPBE each relaxed the crystal and followed its own path, in VASP 6.6.1 (a patched build), in a cell of 3 atoms with 2,744 k-points and Methfessel–Paxton smearing of 0.2 eV. All values are from plane waves to 600 eV and the PAW datasets Au_sv_GW and Al. Stresses were corrected for the basis's Pulay stress. An optimiser of ours relaxed whatever the load's symmetry leaves free, until what was left should change the stress by about 1% or 0.02 GPa, though a point, even the peak, can be some 6% high where the crystal is about to give way. The highest point was then nudged, within that symmetry, and relaxed again more tightly. A fall of under 2% or 0.12 GPa isn't counted as a peak. The peak is the highest calculated point, so its strain can be off by half a step, and its stress can be about 2% low. The runs had no spin. r²SCAN's path was tested near its highest stress, and further back if it was unstable there. The test took the phonons by finite displacements (Phonopy), at the 8 wavevectors of a supercell of 24 atoms with 200 k-points, and long waves in every direction from the elastic constants under that stress. It misses instabilities at other wavevectors, and any that has healed by that strain. Wavevectors are in the conventional cell's reciprocal vectors. There is no spin–orbit coupling, zero-point motion or temperature.", "known_errors": "On the cases calculated so far, the main method missed its check against published measurements, most of them taken from abstracts or at second hand: the limit in tension should be at least the strength of the best whiskers, nanowires and sheets, and was 2.4 times that at the median of 31 axes. But it was over 10% below in 5, mostly fcc metals along [1 1 0], whose measurements are themselves doubtful. Over all, the order was right in 84% of the pairs whose measurements differ by over 30%. In a sample of cases, a finer k-mesh with less smearing moved most peaks by under 1%, but several metals' by up to 7%. Where a curve pauses, the mesh can also decide whether that pause counts as the first peak, and so change the value severalfold. Single points in a second code, our DFT code, on the same structures gave most peak stresses within 2%, and all over 1 GPa within 6%. A metal's first slope is less certain than its peak. ", "peak_stress_GPa": {"r2SCAN": 17.8, "PBEsol": 15.6, "RPBE": 13.1}, "agreement": "The methods span 4.7 GPa, or 30% of their mean size.", "strain_at_the_peak_percent": {"r2SCAN": 22.5, "PBEsol": 22.5, "RPBE": 22.5}, "how_the_path_ends": {"r2SCAN, PBEsol and RPBE": "The stress passes through a smooth peak."}, "earlier_instability": "In r²SCAN no tested phonon or long wave is clearly unstable at a strain of 20.0%, where the stress is 99% of its highest.", "peak_stress_over_modulus_under_this_load_r2SCAN": 0.125, "unstrained_crystal": {"space_group": "Fm-3m (225)", "conventional_cell_to_which_the_indices_refer": {"r2SCAN": {"a_ang": 6.006}, "PBEsol": {"a_ang": 6.003}, "RPBE": {"a_ang": 6.097}}, "modulus_under_this_load_from_the_elastic_constants_r2SCAN_GPa": 142, "the_same_from_a_parabola_through_the_path's_first_three_points_r2SCAN_GPa": 133, "structure_r2SCAN": {"cell_ang": [[-2.123, -1.226, 3.467], [2.123, -1.226, 3.467], [0.0, 2.452, 3.467]], "atoms_ang": ["Au 0.000 0.000 0.000", "Al 0.000 0.000 2.600", "Al 0.000 0.000 7.801"]}}, "path_r2SCAN": {"columns": ["strain_percent", "stress_GPa", "energy_meV_per_atom", "volume_change_percent", "strain_along_x_percent", "strain_along_y_percent", "the_Au–Al_bond_that_stretches_most_ang"], "rows": ["0.0 | 0.02 | 0.0 | 0.0 | 0.0 | 0.0 | 2.6", "1.0 | 1.33 | 0.8 | 0.4 | -0.3 | -0.3 | 2.612", "2.5 | 3.25 | 4.6 | 0.9 | -0.8 | -0.8 | 2.629", "5.0 | 6.49 | 18.1 | 1.9 | -1.5 | -1.5 | 2.665", "7.5 | 9.63 | 40.1 | 3.0 | -2.1 | -2.1 | 2.706", "10.0 | 12.2 | 69.5 | 4.0 | -2.7 | -2.7 | 2.749", "12.5 | 14.3 | 104.7 | 5.1 | -3.3 | -3.3 | 2.796", "15.0 | 15.7 | 144.0 | 6.2 | -3.9 | -3.9 | 2.852", "17.5 | 16.9 | 185.9 | 7.2 | -4.5 | -4.5 | 2.911", "20.0 | 17.6 | 230.3 | 8.6 | -4.9 | -4.9 | 2.977", "22.5 | 17.8 | 275.4 | 10.0 | -5.2 | -5.2 | 3.045", "25.0 | 17.5 | 319.8 | 11.4 | -5.6 | -5.6 | 3.112", "27.5 | 16.4 | 362.0 | 12.4 | -6.1 | -6.1 | 3.18"]}, "tests_of_stability_r2SCAN": {"columns": ["strain_percent", "lowest_phonon", "stiffness_of_the_softest_long_wave_GPa"], "rows": ["20.0 | 0.91 THz at q = (1, 0, 0) | 10.0"]}, "path_PBEsol_strain_percent_and_stress_GPa": "0.0 0.0; 1.0 1.24; 2.5 3.07; 5.0 6.0; 7.5 8.83; 10.0 11.3; 12.5 13.1; 15.0 14.3; 17.5 15.1; 20.0 15.6; 22.5 15.6; 25.0 15.4; 27.5 14.2", "path_RPBE_strain_percent_and_stress_GPa": "0.0 0.0; 1.0 1.14; 2.5 2.78; 5.0 5.39; 7.5 7.82; 10.0 9.88; 12.5 11.5; 15.0 12.3; 17.5 12.7; 20.0 13.0; 22.5 13.1; 25.0 12.8; 27.5 11.8", "at_the_highest_stress_r2SCAN": {"space_group": "R-3m (166)", "stresses_xx_yy_zz_yz_xz_xy_GPa_tension_positive": [-0.01, -0.01, 17.8, 0.0, 0.0, 0.0], "bonds_in_the_cell_with_their_lengths_unstrained_and_here_ang": ["2 Au–Al: 2.60 to 3.05", "3 Al–Al: 3.00 to 3.34", "6 Au–Al: 2.60 to 2.62", "3 Al–Al: 3.00 to 2.97"], "structure": {"cell_ang": [[-2.012, -1.162, 4.247], [2.012, -1.162, 4.247], [0.0, 2.324, 4.247]], "atoms_ang": ["Au 0.000 0.000 0.000", "Al 0.000 0.000 3.045", "Al 0.000 0.000 9.697"]}}, "run_times": ["r²SCAN relaxation of the crystal, in VASP (3 atoms): 247 s on 16 vCPUs (AMD EPYC).", "r²SCAN relaxations along the path, in VASP (3 atoms): 1,193 s on 16 vCPUs (AMD EPYC).", "r²SCAN phonons and stiffness of the unstrained crystal, in VASP (24 atoms): 1,715 s on 32 vCPUs (AMD EPYC).", "r²SCAN phonons and stiffness of the strained crystal, in VASP (24 atoms): 2,554 s on 32 vCPUs (Intel Xeon).", "PBEsol relaxation of the crystal, in VASP (3 atoms): 29 s on 16 vCPUs (AMD EPYC).", "PBEsol relaxations along the path, in VASP (3 atoms): 408 s on 16 vCPUs (AMD EPYC).", "RPBE relaxation of the crystal, in VASP (3 atoms): 33 s on 16 vCPUs (AMD EPYC).", "RPBE relaxations along the path, in VASP (3 atoms): 578 s on 16 vCPUs (AMD EPYC)."]}